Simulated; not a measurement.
{"material": "Pnma PtSi(101) on F-43m SiGe(110)", "family": "metals on semiconductors and insulators", "design": {"substrate": "SiGe", "film": "PtSi", "fit": 1}, "method": "One abrupt interface between two stoichiometric slabs in vacuum, at 0 K, with the film strained to the substrate. Each crystal was relaxed beforehand in r²SCAN+rVV10 in VASP. The learned potential PET-MAD ranked its faces and endings, and with D3 chose the arrangement, and but for a ferromagnet set the film's thinning and inner displacements and each slab's far face, which DFT holds as they are. r²SCAN+rVV10 in our DFT code (PAW, 480 eV, dipole correction) relaxed up to 6 Å on each side of the interface, and the same atoms of each slab alone, for up to three pairs of endings. The values are those of the pair with the highest work of separation less what its two cuts cost in the potential. Band edges are those of the unstrained bulk crystals in HSE06, plus any spin–orbit shift from r²SCAN in VASP, lined up by the atoms' potentials in each slab's middle, and followed to the interface along any field there.", "check_against_measurements": {"summary": "The barriers were compared with published measurements on 249 pairs, whatever face was measured and with a pair's two barriers related by its measured gap, and were 0.45 eV off for electrons and 0.53 for holes (root mean square), with the largest misses on wide gaps. Their differences between two substrates under one metal beat predicting none, though for electrons only narrowly without the gaps of over 5 eV, but those between two metals on one substrate didn't: they were 0.44 eV off against 0.38, though 70% of those measured at 0.2 eV or more had the right sign. The works were compared with those of 62 pairs, mostly from liquid drops on ceramics or glass and then raised by 28% (the median by which the solid metals' calculated surface energies exceed their liquids' measured surface tensions), and were 0.76 J/m² too high on average, most of all on nitrides, SiC and diamond, and their differences were worse than predicting none (1.04 against 0.54 J/m²). The dipole is unchecked. Where two metals' barriers were calculated to differ by 0.65 eV or more, the measured difference was typically a third of that, so a ranking of metals is the calculation's, and may not hold in real contacts. The 25 electron barriers that were calculated at 0.6 eV or less, with 1.5 eV or more for holes, were 0.5 eV too low on average. About a fifth of the library was added after this comparison: most of its magnets, ordered alloys and semimetals, every crystal of over 24 atoms, and those with Pr, Nd or a noble gas. Eleven electron barriers with those metals, seven of them Cr's, were then 0.77 eV off, or 0.43 without Cr on BN, which was 2.2 eV too low. Three more were stopped unfinished.", "properties": {"electron barrier": {"bar": "missed, with an error in a change of substrate of 0.63 eV, against a bar of 0.40 and 1.31 for predicting no change", "least_change_taken_as_resolved": "0.65 eV"}, "hole barrier": {"bar": "missed, with an error in a change of substrate of 0.80 eV, against a bar of 0.40 and 1.71 for predicting no change", "least_change_taken_as_resolved": "0.8 eV"}}, "failed": {"a barrier's change between two metals on one substrate": "an error of 0.44 eV, against a bar of 0.40 and 0.38 for predicting no change", "work of separation": "an error in a change of 1.04 J/m², against a bar of 0.45 and 0.54 for predicting no change"}}, "known_limit": "Against measurements of liquid metals on crystals with a gap, this method's works of separation did worse than predicting no change. They are those of ideal, clean faces, and can be many times the measured ones, above all on diamond, SiC and nitrides. Our DFT code often warns that a k-mesh, which is shifted off Γ, lacks the crystal's symmetry. For 107 bulk crystals with that warning, the HSE06 gaps were within 0.1 eV of VASP's. Its effect on the slabs is untested. A slab of diamond, Si, Ge or a Si–Ge alloy has its far face, away from the interface, capped with hydrogen, which the counts of atoms include.", "warnings": ["Nothing tests whether the two crystals would react, or whether this interface could be grown. Other faces, endings or oxygen contents can give very different values."], "caution": "Some of these results are doubtful; see the notes after them.", "substrate": {"formula": "SiGe", "space_group": "F-43m", "lattice_lengths_A": [5.53, 5.53, 5.53], "face": "(110)", "cells_in_the_ending": 1, "outer_planes_before_relaxing": "SiGe, SiGe at 2.0 Å", "hse06_gap_eV": 1.01, "spin_orbit_coupling_included": true, "bare_ionisation_energy_eV": 5.17, "bare_electron_affinity_eV": 4.16}, "film": {"formula": "PtSi", "space_group": "Pnma", "lattice_lengths_A": [5.611, 3.606, 5.932], "face": "(101)", "cells_in_the_ending": 1, "outer_planes_before_relaxing": "Pt₂Si, Si at 0.9 Å, Si at 1.7 Å, Pt₂Si at 2.5 Å", "bare_work_function_eV": 5.06}, "fit": "3 cells of PtSi(101) on 4 of SiGe(110), with [10-1] along [1-10], in 86.5 Å² and 176 atoms; the film is strained by +2.2% and −4.2% in the plane and +0.4% along its normal", "values": {"electron_barrier_eV": 0.87, "hole_barrier_eV": 0.14, "work_of_separation_J_per_m2": 2.42, "shortest_distance_across_A": 2.38, "interface_dipole_eV": 0.03}, "standard_errors": {"electron_barrier_eV": 0.2, "hole_barrier_eV": 0.2}, "definitions": {"electron_barrier_eV": "The substrate's conduction edge less the Fermi level.", "hole_barrier_eV": "The Fermi level less the substrate's valence edge.", "work_of_separation_J_per_m2": "The energy to part the interface into two relaxed slabs, with the film still strained.", "shortest_distance_across_A": "The shortest distance between an atom of the substrate and one of the film.", "interface_dipole_eV": "How far joining raises the film's levels against the substrate's, from where a common vacuum level puts them.", "standard_errors": "Rough allowances for tied endings, a field in a slab or charge in r²SCAN's bands. They aren't statistical, and leave out the method's own error."}, "search": ["the learned potential PET-MAD, with D3's dispersion, relaxed 32 placings, and has a work of separation of 2.31 J/m² for this one", "SiGe ends, before relaxing and in one cell of its face, in SiGe, SiGe at 2.0 Å", "PtSi ends, before relaxing and in one cell of its face, in Pt₂Si, Si at 0.9 Å, Si at 1.7 Å, Pt₂Si at 2.5 Å"], "other_endings": [], "bonding": "shortest distance across 2.38 Å (Pt–Si, the film's atom first); contacts within 1.17 times their covalent radii and 0.7 Å of both atoms' shortest: Pt–Si 4.6 per nm² at 2.38–2.42 Å, Si–Ge 2.3 per nm² at 2.40–2.68 Å, Pt–Ge 4.6 per nm² at 2.56–2.70 Å", "structure": {"cell_A": [[7.821, 0.0, 0.0], [0.0, 11.061, 0.0], [0.0, 0.0, 50.4]], "symbols": "Ge Si Ge Si Ge Si Ge Si Ge Si Ge Si Ge Si Ge Si Ge Si Ge Si Ge Si Ge Si H H Ge Si Ge Si Ge Si Ge Si Ge Si Ge Si Ge Si Ge Si Ge Si Ge Si Ge Si Ge Si H H Ge Si Ge Si Ge Si Ge Si Ge Si Ge Si Ge Si Ge Si Ge Si Ge Si Ge Si Ge Si H H Ge Si Ge Si Ge Si Ge Si Ge Si Ge Si Ge Si Ge Si Ge Si Ge Si Ge Si Ge Si H H Pt Pt Si Si Si Si Pt Pt Pt Pt Si Si Si Si Pt Pt Pt Pt Si Si Si Si Pt Pt Pt Pt Si Si Si Si Pt Pt Pt Pt Si Si Si Si Pt Pt Pt Pt Si Si Si Si Pt Pt Pt Pt Si Si Si Si Pt Pt Pt Pt Si Si Si Si Pt Pt Pt Pt Si Si Si Si Pt Pt", "substrate_atoms": 104, "positions_from_the_learned_potential_A": [[1.96, 2.75, 8.72], [3.92, 1.4, 8.71], [0.01, 0.0, 10.64], [1.96, 4.15, 10.64], [1.96, 2.77, 12.6], [0.0, 1.38, 12.59], [0.0, 0.0, 14.55], [1.96, 4.15, 14.55], [1.96, 2.77, 16.5], [0.0, 1.38, 16.5], [0.0, 5.53, 18.46], [1.96, 4.15, 18.46], [1.96, 2.77, 20.42], [0.0, 1.38, 20.42], [0.0, 0.0, 22.37], [1.96, 4.15, 22.37], [1.96, 2.77, 24.33], [0.0, 1.38, 24.33], [7.8, 0.02, 26.27], [1.96, 4.14, 26.28], [1.97, 2.66, 28.17], [7.74, 1.46, 28.17], [7.65, 0.17, 30.12], [2.17, 3.96, 30.12], [1.96, 3.64, 7.47], [3.92, 0.52, 7.5], [1.96, 8.28, 8.72], [3.92, 6.93, 8.71], [0.01, 5.53, 10.64], [1.96, 9.68, 10.64], [1.96, 8.3, 12.6], [0.0, 6.91, 12.59], [0.0, 5.53, 14.55], [1.96, 9.68, 14.55], [1.96, 8.3, 16.5], [0.0, 6.91, 16.5], [0.0, 11.06, 18.46], [1.96, 9.68, 18.46], [1.96, 8.3, 20.42], [0.0, 6.91, 20.42], [0.0, 5.53, 22.37], [1.96, 9.68, 22.37], [1.96, 8.3, 24.33], [0.0, 6.91, 24.33], [0.01, 5.53, 26.31], [1.93, 9.69, 26.3], [1.94, 8.36, 28.3], [0.07, 6.89, 28.31], [0.1, 5.24, 30.07], [1.78, 9.85, 30.22], [1.96, 9.17, 7.47], [3.92, 6.05, 7.5], [5.87, 2.75, 8.72], [0.01, 1.4, 8.71], [3.92, 0.0, 10.64], [5.87, 4.15, 10.64], [5.87, 2.77, 12.6], [3.91, 1.38, 12.59], [3.91, 0.0, 14.55], [5.87, 4.15, 14.55], [5.87, 2.77, 16.5], [3.91, 1.38, 16.5], [3.91, 5.53, 18.46], [5.87, 4.15, 18.46], [5.87, 2.77, 20.42], [3.91, 1.38, 20.42], [3.91, 0.0, 22.37], [5.87, 4.15, 22.37], [5.87, 2.77, 24.33], [3.91, 1.38, 24.33], [3.93, 11.01, 26.25], [5.84, 4.16, 26.31], [5.77, 2.78, 28.29], [3.9, 1.29, 28.22], [4.04, 10.85, 30.07], [5.73, 4.3, 30.18], [5.87, 3.64, 7.47], [0.01, 0.52, 7.5], [5.87, 8.28, 8.72], [0.01, 6.93, 8.71], [3.92, 5.53, 10.64], [5.87, 9.68, 10.64], [5.87, 8.3, 12.6], [3.91, 6.91, 12.59], [3.91, 5.53, 14.55], [5.87, 9.68, 14.55], [5.87, 8.3, 16.5], [3.91, 6.91, 16.5], [3.91, 11.06, 18.46], [5.87, 9.68, 18.46], [5.87, 8.3, 20.42], [3.91, 6.91, 20.42], [3.91, 5.53, 22.37], [5.87, 9.68, 22.37], [5.87, 8.3, 24.33], [3.91, 6.91, 24.33], [3.9, 5.55, 26.28], [5.89, 9.65, 26.29], [5.93, 8.23, 28.22], [3.9, 7.01, 28.18], [3.78, 5.73, 30.14], [6.0, 9.5, 30.23], [5.87, 9.17, 7.47], [0.01, 6.05, 7.5], [7.68, 4.86, 42.78], [3.75, 3.01, 42.74], [1.37, 3.02, 42.93], [6.05, 3.01, 42.12], [3.95, 4.85, 41.31], [0.76, 4.86, 40.63], [6.2, 4.85, 40.33], [2.24, 3.02, 40.33], [3.86, 4.86, 38.81], [7.78, 3.0, 38.76], [5.41, 3.01, 38.64], [2.25, 3.02, 37.92], [0.2, 4.84, 37.19], [4.86, 4.86, 36.48], [2.47, 4.89, 36.36], [6.42, 3.01, 36.31], [0.2, 4.87, 34.77], [4.1, 3.11, 34.83], [1.75, 3.02, 34.5], [6.31, 2.95, 33.86], [4.36, 4.82, 33.07], [1.23, 4.91, 32.47], [6.66, 4.76, 32.34], [2.76, 3.04, 32.26], [7.68, 8.55, 42.78], [3.75, 6.7, 42.74], [1.37, 6.7, 42.93], [6.05, 6.7, 42.12], [3.95, 8.54, 41.31], [0.76, 8.55, 40.63], [6.2, 8.54, 40.33], [2.24, 6.7, 40.33], [3.86, 8.55, 38.81], [7.78, 6.69, 38.76], [5.41, 6.7, 38.64], [2.25, 6.71, 37.92], [0.2, 8.53, 37.19], [4.87, 8.55, 36.48], [2.47, 8.53, 36.34], [6.43, 6.71, 36.32], [0.22, 8.58, 34.73], [4.15, 6.7, 34.81], [1.76, 6.73, 34.51], [6.41, 6.69, 33.82], [4.35, 8.51, 32.95], [1.23, 8.42, 32.16], [6.66, 8.58, 32.32], [2.85, 6.66, 32.33], [7.68, 1.17, 42.78], [3.75, 10.38, 42.74], [1.37, 10.39, 42.93], [6.05, 10.38, 42.12], [3.95, 1.17, 41.31], [0.76, 1.17, 40.63], [6.2, 1.16, 40.33], [2.24, 10.39, 40.33], [3.86, 1.18, 38.81], [7.78, 10.38, 38.76], [5.41, 10.39, 38.64], [2.25, 10.39, 37.92], [0.2, 1.16, 37.19], [4.85, 1.17, 36.41], [2.51, 1.16, 36.32], [6.43, 10.41, 36.32], [0.23, 1.16, 34.77], [4.2, 10.24, 34.78], [1.8, 10.39, 34.51], [6.38, 10.46, 33.77], [4.37, 1.32, 31.93], [1.29, 1.19, 32.44], [6.73, 1.25, 32.28], [2.81, 10.4, 32.37]], "relaxed_positions_A": [[1.96, 2.75, 8.72], [3.92, 1.4, 8.71], [0.01, 0.0, 10.64], [1.96, 4.15, 10.64], [1.96, 2.77, 12.6], [0.0, 1.38, 12.59], [0.0, 0.0, 14.55], [1.96, 4.15, 14.55], [1.96, 2.77, 16.5], [0.0, 1.38, 16.5], [0.0, 5.53, 18.46], [1.96, 4.15, 18.46], [1.96, 2.77, 20.42], [0.0, 1.38, 20.42], [0.0, 0.0, 22.37], [1.96, 4.15, 22.37], [1.96, 2.77, 24.33], [0.0, 1.38, 24.33], [7.79, 0.03, 26.27], [1.98, 4.13, 26.28], [1.98, 2.65, 28.16], [7.73, 1.49, 28.16], [7.63, 0.2, 30.11], [2.2, 3.94, 30.11], [1.96, 3.64, 7.47], [3.92, 0.52, 7.5], [1.96, 8.28, 8.72], [3.92, 6.93, 8.71], [0.01, 5.53, 10.64], [1.96, 9.68, 10.64], [1.96, 8.3, 12.6], [0.0, 6.91, 12.59], [0.0, 5.53, 14.55], [1.96, 9.68, 14.55], [1.96, 8.3, 16.5], [0.0, 6.91, 16.5], [0.0, 11.06, 18.46], [1.96, 9.68, 18.46], [1.96, 8.3, 20.42], [0.0, 6.91, 20.42], [0.0, 5.53, 22.37], [1.96, 9.68, 22.37], [1.96, 8.3, 24.33], [0.0, 6.91, 24.33], [0.02, 5.51, 26.31], [1.92, 9.71, 26.28], [1.94, 8.37, 28.26], [0.07, 6.88, 28.3], [0.11, 5.18, 30.0], [1.82, 9.97, 30.06], [1.96, 9.17, 7.47], [3.92, 6.05, 7.5], [5.87, 2.75, 8.72], [0.01, 1.4, 8.71], [3.92, 0.0, 10.64], [5.87, 4.15, 10.64], [5.87, 2.77, 12.6], [3.91, 1.38, 12.59], [3.91, 0.0, 14.55], [5.87, 4.15, 14.55], [5.87, 2.77, 16.5], [3.91, 1.38, 16.5], [3.91, 5.53, 18.46], [5.87, 4.15, 18.46], [5.87, 2.77, 20.42], [3.91, 1.38, 20.42], [3.91, 0.0, 22.37], [5.87, 4.15, 22.37], [5.87, 2.77, 24.33], [3.91, 1.38, 24.33], [3.93, 10.99, 26.24], [5.83, 4.18, 26.31], [5.76, 2.82, 28.29], [3.93, 1.27, 28.2], [4.08, 10.84, 30.11], [5.72, 4.34, 30.18], [5.87, 3.64, 7.47], [0.01, 0.52, 7.5], [5.87, 8.28, 8.72], [0.01, 6.93, 8.71], [3.92, 5.53, 10.64], [5.87, 9.68, 10.64], [5.87, 8.3, 12.6], [3.91, 6.91, 12.59], [3.91, 5.53, 14.55], [5.87, 9.68, 14.55], [5.87, 8.3, 16.5], [3.91, 6.91, 16.5], [3.91, 11.06, 18.46], [5.87, 9.68, 18.46], [5.87, 8.3, 20.42], [3.91, 6.91, 20.42], [3.91, 5.53, 22.37], [5.87, 9.68, 22.37], [5.87, 8.3, 24.33], [3.91, 6.91, 24.33], [3.89, 5.57, 26.29], [5.9, 9.65, 26.28], [5.94, 8.24, 28.22], [3.91, 7.03, 28.18], [3.75, 5.76, 30.15], [6.05, 9.47, 30.24], [5.87, 9.17, 7.47], [0.01, 6.05, 7.5], [7.63, 4.85, 42.8], [3.69, 3.0, 42.76], [1.31, 3.01, 42.95], [6.0, 3.0, 42.14], [3.9, 4.84, 41.33], [0.71, 4.85, 40.65], [6.15, 4.84, 40.34], [2.19, 3.01, 40.35], [3.81, 4.85, 38.83], [7.72, 2.99, 38.78], [5.36, 3.0, 38.66], [2.19, 3.01, 37.94], [0.15, 4.83, 37.21], [4.82, 4.84, 36.49], [2.44, 4.85, 36.39], [6.39, 3.0, 36.31], [0.23, 4.89, 34.79], [4.09, 3.08, 34.82], [1.74, 3.01, 34.49], [6.31, 2.95, 33.85], [4.33, 4.82, 32.97], [1.25, 4.93, 32.41], [6.67, 4.77, 32.36], [2.77, 3.02, 32.28], [7.63, 8.53, 42.8], [3.69, 6.68, 42.76], [1.31, 6.69, 42.95], [6.0, 6.69, 42.14], [3.9, 8.53, 41.33], [0.71, 8.54, 40.65], [6.15, 8.53, 40.34], [2.19, 6.69, 40.35], [3.81, 8.54, 38.83], [7.72, 6.68, 38.78], [5.36, 6.69, 38.66], [2.19, 6.7, 37.94], [0.15, 8.52, 37.21], [4.81, 8.54, 36.47], [2.44, 8.52, 36.35], [6.37, 6.7, 36.33], [0.18, 8.55, 34.76], [4.09, 6.64, 34.81], [1.73, 6.75, 34.48], [6.36, 6.64, 33.84], [4.39, 8.5, 33.1], [1.11, 8.36, 32.17], [6.62, 8.52, 32.34], [2.81, 6.76, 32.3], [7.63, 1.16, 42.8], [3.69, 10.37, 42.76], [1.31, 10.38, 42.95], [6.0, 10.37, 42.14], [3.9, 1.16, 41.33], [0.71, 1.16, 40.65], [6.15, 1.15, 40.34], [2.19, 10.38, 40.35], [3.81, 1.17, 38.83], [7.72, 10.37, 38.78], [5.36, 10.38, 38.66], [2.19, 10.38, 37.94], [0.15, 1.14, 37.21], [4.82, 1.16, 36.42], [2.47, 1.16, 36.35], [6.37, 10.38, 36.3], [0.24, 1.16, 34.78], [4.11, 10.32, 34.76], [1.74, 10.35, 34.49], [6.33, 10.44, 33.76], [4.48, 1.46, 31.78], [1.35, 1.09, 32.4], [6.78, 1.24, 32.32], [2.69, 10.12, 32.3]], "largest_force_eV_per_A": 0.071}, "notes_on_the_results": {"warnings": ["Alone, the slab of SiGe has states deep in its gap, as a face that isn't fully reconstructed does. Its bare levels, the dipole and the work may therefore be far from a real surface's.", "The Fermi level has reached r²SCAN's own valence band, whose carriers hold it back, so the barriers are less sure. The edges are read just behind the relaxed atoms.", "The interface has rearranged, moving an atom of Si in PtSi by 1.4 Å. The work includes that, and another search could end elsewhere."]}, "run_times": ["structure search with the learned potential PET-MAD and D3 (176 atoms): 297 s on 16 vCPUs (AMD EPYC).", "r²SCAN+rVV10 potentials and edges of a bulk crystal in our DFT code (2 atoms): 3 s on 16 vCPUs (AMD EPYC).", "HSE06 band edges of a bulk crystal in our DFT code (2 atoms): 4 s on 16 vCPUs (AMD EPYC).", "r²SCAN+rVV10 relaxation of a slab in our DFT code, 3 runs (72 to 176 atoms): 89 to 1,908 s each on 16 vCPUs (AMD EPYC, Intel Xeon).", "r²SCAN+rVV10 single point of a slab in our DFT code (176 atoms): 207 s on 60 vCPUs (AMD EPYC).", "r²SCAN+rVV10 single point of a slab in our DFT code, 2 runs (72 to 104 atoms): 86 to 102 s each on 16 vCPUs (AMD EPYC)."]}